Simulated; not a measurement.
{"formula": "ScNb6Cl18", "space_group": "R-3", "property": "orbital make-up of the electronic states", "method": {"name": "r²SCAN+rVV10, with Löwdin's projections of the states", "program": "our DFT code", "known_error": "In our tests on 61 crystals, our DFT code and VASP agreed within 0.05 eV on a centre and 1 point on a share nine times in ten, but another choice of orbitals often changes a share by 10 to 60% of itself, and typically moves a centre by 0.1 eV, or by 0.3 for an early metal's d and 0.7 for a metal's p."}, "notes": ["Our DFT code projects the states on free atoms' orbitals, made orthogonal by Löwdin's method, and our own script averages over energy, so counts and shares are approximate.", "A shell's centre is the mean energy of the middle 80% of its filled states, over all its element's atoms, and its marks are the means around their 10% and 90% points. Its count includes its share of the bonds, so a formally empty shell has one too.", "Energies are from the valence-band top, and states are counted down to −17 eV. A shell may have gaps between its marks, so its centre is a mean and needn't be a level. Weight in a distant band can pull a mark far out, and the centre too.", "The shares of the highest filled and the lowest empty state are means over any states that are degenerate with them. Those within 0.3 eV can differ, since a flatter band nearby can outweigh that state.", "The rest of the states lies in shells that aren't named, such as most elements' outer s, or in no orbital, as between the atoms. Most metals' empty p shells aren't projected on, so their neighbours' counts and shares take in part of that weight.", "The d shell of Sc is wide enough to take in part of the neighbours' states, so its weight in the filled states can be too high.", "The remaining notes are on the crystal's structure and ground state.", "r²SCAN+rVV10 can choose the wrong magnetic order, or give one to a crystal that really has none."], "caution": "The crystal's structure or ground state is in some doubt; see the notes after the results.", "values": {"filled_shells": {"Sc 3d": {"electrons_per_atom": 1.5, "centre_eV": null, "lower_mark_eV": null, "upper_mark_eV": -2.9}, "Nb 4d": {"electrons_per_atom": 3.8, "centre_eV": -3.32, "lower_mark_eV": null, "upper_mark_eV": -1.1}, "Cl 3p": {"electrons_per_atom": 5.3, "centre_eV": -4.36, "lower_mark_eV": -6.0, "upper_mark_eV": -2.7}}, "shares_within_0.3_eV_of_the_valence_band_top_percent": {"Nb 4d": 59, "Cl 3p": 36, "the rest": 5}, "shares_within_0.3_eV_of_the_conduction_band_bottom_percent": {"Nb 4d": 61, "Cl 3p": 34, "the rest": 5}, "shares_of_the_highest_filled_state_percent": {"Nb 4d": 58, "Cl 3p": 36, "the rest": 5}, "shares_of_the_lowest_empty_state_percent": {"Nb 4d": 61, "Cl 3p": 34, "the rest": 5}}, "structure": {"cell": {"a": 9.166, "c": 24.938}, "sites": [["Sc", "3a", 0, 0, 0], ["Nb", "18f", 0.0449, 0.204, 0.5483], ["Cl", "18f", 0.0311, 0.2375, 0.9425], ["Cl", "18f", 0.0491, 0.2447, 0.1678], ["Cl", "18f", 0.0514, 0.2363, 0.3884]], "relaxed_in": "r²SCAN+rVV10", "starting_structure": "a guess, made by putting other elements into another crystal's structure, and relaxing or resizing it with learned potentials"}, "ground_state": {"method": "r²SCAN+rVV10", "program": "our DFT code", "energy_above_hull_meV_per_atom": 5, "magnetic_order": "antiferromagnetic"}, "notes_on_the_results": {"notes": ["Part of Sc 3d lies far down, among the s bands, which pull its lower mark down to −12.8 eV, and can pull its centre too, which comes out at −4.68 eV, so neither is given as a value.", "Part of Nb 4d lies far down, among the s bands, which pull its lower mark down to −7.9 eV, so that isn't given as a value.", "The remaining notes are on the crystal's structure and ground state.", "Each spin is spread over several atoms or lies between them. The spin density's absolute value adds up to 1.15 μB per formula unit, and the moments within atomic spheres, without their signs, to 0.62. The state that counts as parallel spins has a net moment of 1.00 μB per formula unit.", "In r²SCAN+rVV10, a gap as narrow as this crystal's is often half the real one, or less."]}, "run_times": {"this_property": ["Our DFT code, r²SCAN+rVV10 single point with density of states (50 atoms, 4×4×4 k-mesh, 8×8×8 k-mesh for the density of states, spin-polarised): 17 min on 16 vCPUs (Intel Xeon)."]}}